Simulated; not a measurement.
{"reaction": "InF3 + Si2H6 → In(SiH3)F2 + SiH3F", "what": "Silylation in the gas: F on In changes places with SiH3 on the Si of Si2H6.", "about": "One reaction of two uncharged molecules in the gas. The first is a precursor for atomic layer or chemical vapour deposition, a fragment of one or the product of its earlier exchanges, and the other a co-reactant, etchant, by-product or radical that it may meet. Such reactions run where doses overlap, and are only analogues of those on a surface. The reaction was listed by rule, so the same pair may react faster in another way, and its molecules may never have been made. Each is taken as a monomer, though some, such as BH3 and many of Al's, dimerise. Formulas show which atoms are joined, and no multiple bonds.", "method": {"program": "PySCF 2.15.1, in Gaussian basis sets with density fitting. Elements beyond Kr have scalar-relativistic core potentials, and lighter ones no relativity.", "search": "The learned potential OrbMol-v2 searched each molecule's shapes, conformers and spins. It sought the path from random guesses with the bonds half made, and by drawing the free molecules together, and followed each saddle down on both sides. Isomers of one complex are taken to interconvert freely.", "structures": "The lowest few forms of each molecule and the lowest path's saddles were relaxed in ωB97X-D3(BJ), in def2-TZVP with def2-SVP on C and H. So were that path's intermediates, and the reactants' complex and the deepest one where the potential binds them by over 34 kJ/mol, in one whole spin. That functional also gave the harmonic vibrations (by finite differences), the dipoles, the Mayer bond orders and the Hirshfeld charges, whose free atoms are spherical, spin-restricted Hartree–Fock ones.", "energies": "Single points on those structures in def2-TZVPD, with no counterpoise correction. ωB97M-V is the main method, and each molecule has the spin that is lowest in it. Open shells are unrestricted, and so is a singlet saddle, pair's complex or molecule with a partly filled d shell, where ωB97X-D3(BJ) finds that lower. Those states were tested for stability only in that functional, from which the others start. The d⁰ molecules of Cr, Ru and Os were tested too, unless a doubt says otherwise, but are taken as open shells only where all four functionals prefer that by 8 kJ/mol or more, since exact exchange favours it. Other singlet molecules are restricted and untested. r²SCAN has no exact exchange, and usually puts barriers too low. Spin–orbit coupling is left out, but for the levels of free O, OH and halogen atoms, which are from separate first-order PBE0 runs in our DFT code.", "CCSD(T)": "On restricted Hartree–Fock orbitals with a frozen core, in def2-TZVPP, plus MP2's change on going to def2-QZVPP. It isn't extrapolated to a complete basis. Transition metals' outer s and p shells, and the d shells of Ga to Br and In to I, are correlated in these valence bases with no counterpoise correction, which overbinds their saddles and complexes (by up to 26 kJ/mol, or 39%, in a few tests in MP2).", "thermal_terms": "Ideal gases at 1 bar, of rigid rotors with unscaled harmonic vibrations, each in one conformer. The entropy of modes under about 100 cm⁻¹ is damped by Grimme's formula. All the methods share these terms.", "rates": "Transition-state theory from the free reactants over each saddle, with Eckart's tunnelling. That is in series with their meeting, as hard spheres 5 Å across, and with the products' parting, by detailed balance with such a meeting (or for a single product, with its falling apart at kT/h). They're forward rates, in the limit of high pressure, with any complex in a steady state. An error of 10 kJ/mol changes one eightfold at 300 °C. The shared entropies' error can be tenfold too, and isn't in the spread."}, "known_errors": ["Against measurements on small molecules, ωB97M-V missed three of our five marks. Its reaction enthalpies are off by 7 kJ/mol on average (8%) in 27 cases with no transition metal, which passed, and by 20 (24%) in 14 with one, which missed. Its 16 rates of abstraction are off threefold on average, which passed. Its 12 other rates are off twentyfold, and their changes between like cases by 106%, which missed. The worst are its only two of transition metals: Ti(NMe2)4 with NH3 is ten million times too slow, for no known reason, and Fe(CO)4 with H2, which changes spin, 20,000 times too fast. Its 20 activation energies are off by 7 kJ/mol (42%), which missed. In that order CCSD(T), which lacks that Ti case, is off by 6%, 16%, elevenfold, eightfold and 21%. Four more cases have no calculated rate. Nearly all the rates are of silanes and germanes, and none is of Mo, W, Ru, Rh or Ir, nor of an exchange between centres, a silylation, an addition to an oxo or a transfer of O.", "In 47 random cases with a rate, most of them small, a separate search from other random starts gave one over ten times higher in 1 (2%), by 300,000 times, and over ten times lower in 2.", "DFT refines only the potential's lowest saddle for a stage, unless that fails. "], "molecules": {"InF3": {"spin": "singlet", "reacting_bonds": ["In–F 1.92 Å, order 0.91"], "charges_e": ["In +0.99"], "dipole_D": 0.01, "symmetry_number": 6}, "Si2H6": {"spin": "singlet", "reacting_bonds": ["Si–Si 2.33 Å, order 0.95"], "charges_e": ["Si +0.20"], "dipole_D": 0.0, "symmetry_number": 6}, "In(SiH3)F2": {"spin": "singlet", "reacting_bonds": ["In–Si 2.51 Å, order 0.95"], "charges_e": ["In +0.68"], "dipole_D": 4.82, "symmetry_number": 2}, "SiH3F": {"spin": "singlet", "reacting_bonds": ["Si–F 1.61 Å, order 1.06"], "charges_e": ["Si +0.43"], "dipole_D": 1.32, "symmetry_number": 3}}, "reaction_enthalpy_at_298_K_kJ_mol": {"ωB97M-V": -151.3, "PW6B95-D3(BJ)": -149.6, "PBE0-D3(BJ)": -141.8, "r²SCAN-D4": -143.8, "CCSD(T)": -147.3, "range": "9.5 kJ/mol, 6% of their mean size", "signs": "agree"}, "of_which_zero_point_kJ_mol": 3.6, "reaction_entropy_at_298_K_J_mol_K": 9.6, "ωB97M-V_reaction_free_energy_at_1_bar_kJ_mol": {"100 °C": -154.4, "200 °C": -154.5, "300 °C": -154.5, "400 °C": -154.3}, "paths": [{"whole_spin": "singlet", "tries": 216, "path": "The lowest found. A lower one may exist.", "stages": [{"saddle_between": "the reactants' complex and the products' complex, by descents in DFT", "imaginary_mode_cm-1": "63i", "enthalpy_over_the_free_reactants_at_298_K_kJ_mol": {"ωB97M-V": 11.1, "PW6B95-D3(BJ)": 2.7, "PBE0-D3(BJ)": 4.4, "r²SCAN-D4": -0.6, "CCSD(T)": 14.0, "range": "14.6 kJ/mol, of values near zero", "signs": "too near zero to tell"}, "of_which_zero_point_kJ_mol": 6.5, "entropy_at_298_K_J_mol_K": -163.2, "parting": ["In–F 2.10 Å, order 0.38", "Si–Si 2.44 Å, order 0.78"], "forming": ["In–Si 2.63 Å, order 0.40", "Si–F 1.87 Å, order 0.56"], "other_bonds_between_the_two": ["In–Si 2.91 Å, order 0.18", "In–H 2.26 Å, order 0.12"], "charge_on_the_first_reactants_atoms_e": -0.14, "structure_Å": "In 0.00 0.00 0.00; F -0.40 1.69 -0.84; F 0.74 -1.29 -1.48; F -1.29 -0.99 1.05; Si 2.46 -1.36 -0.75; H 2.98 -0.74 -1.99; H 3.74 -1.20 0.09; H 2.28 -2.81 -0.54; Si 2.33 0.07 1.21; H 1.13 0.86 1.76; H 2.63 -0.87 2.31; H 3.30 1.13 0.90"}], "lowest_complexes_found": [{"what": "the products' complex", "enthalpy_over_the_free_reactants_at_298_K_kJ_mol": {"ωB97M-V": -199.2, "PW6B95-D3(BJ)": -193.4, "PBE0-D3(BJ)": -182.6, "r²SCAN-D4": -191.5, "range": "16.6 kJ/mol, 9% of their mean size", "signs": "agree"}, "entropy_at_298_K_J_mol_K": -127.4, "parting": ["In–F 2.35 Å, order 0.16", "Si–Si 5.40 Å, order 0.00"], "forming": ["In–Si 2.51 Å, order 0.95", "Si–F 1.66 Å, order 0.85"], "charge_on_the_first_reactants_atoms_e": -0.27}, {"what": "the reactants' complex", "enthalpy_over_the_free_reactants_at_298_K_kJ_mol": {"ωB97M-V": -39.5, "PW6B95-D3(BJ)": -40.9, "PBE0-D3(BJ)": -38.0, "r²SCAN-D4": -42.2, "range": "4.2 kJ/mol, 10% of their mean size", "signs": "agree"}, "entropy_at_298_K_J_mol_K": -134.2, "parting": ["In–F 1.96 Å, order 0.74", "Si–Si 2.34 Å, order 0.92"], "forming": ["In–Si 3.10 Å, order 0.15", "Si–F 2.93 Å, order 0.04"], "other_bonds_between_the_two": ["In–H 2.02 Å, order 0.23"], "charge_on_the_first_reactants_atoms_e": -0.17}]}], "rates": {"°C": [100, 200, 300, 400], "log10_rate_constant_cm3_per_molecule_and_s": {"ωB97M-V": [-16.6, -16.1, -15.8, -15.5], "PW6B95-D3(BJ)": [-15.4, -15.2, -15.0, -14.9], "PBE0-D3(BJ)": [-15.6, -15.4, -15.2, -15.0], "r²SCAN-D4": [-14.9, -14.8, -14.7, -14.6], "CCSD(T)": [-17.0, -16.4, -16.1, -15.8], "range": [2.1, 1.6, 1.4, 1.2]}, "ωB97M-V_log10_chance_per_collision": [-7.1, -6.7, -6.4, -6.2], "ωB97M-V_limited_at_300_°C_by": "a saddle", "ωB97M-V_tunnelling_factor_at_the_highest_saddle": [1.0, 1.0, 1.0, 1.0]}, "run_times": ["search over shapes, conformers and spins, with the learned potential OrbMol-v2, 4 runs (4 to 8 atoms): 13 to 22 s each on 4 vCPUs (AMD EPYC, Intel Xeon).", "ωB97X-D3(BJ) relaxations and vibrations, and single points in four functionals, in PySCF, 3 runs (4 to 8 atoms): 30 to 60 s each on 4 vCPUs (AMD EPYC).", "ωB97X-D3(BJ) relaxations and vibrations, and single points in four functionals, in PySCF (7 atoms): 110 s on 8 vCPUs (AMD EPYC).", "search for a reaction's path, with the learned potential OrbMol-v2, 2 runs (12 atoms): 261 to 365 s each on 16 vCPUs (AMD EPYC, Intel Xeon).", "ωB97X-D3(BJ) saddle search and vibrations, and single points in four functionals, in PySCF (12 atoms): 1,447 s on 8 vCPUs (AMD EPYC).", "ωB97X-D3(BJ) relaxation of a complex, its vibrations, and single points in four functionals, in PySCF, 2 runs (12 atoms): 510 to 576 s each on 8 vCPUs (AMD EPYC).", "CCSD(T) in a triple-zeta basis, and MP2 in that and a quadruple-zeta one, in PySCF (12 atoms): 989 s on 16 vCPUs (Intel Xeon).", "CCSD(T) in a triple-zeta basis, and MP2 in that and a quadruple-zeta one, in PySCF, 3 runs (4 to 8 atoms): 18 to 72 s each on 4 vCPUs (AMD EPYC).", "CCSD(T) in a triple-zeta basis, and MP2 in that and a quadruple-zeta one, in PySCF (7 atoms): 195 s on 8 vCPUs (AMD EPYC)."]}